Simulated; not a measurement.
{"material": "I-4 Ti₃Ge(100) on Pca2₁ HfO₂(100)", "family": "metals on semiconductors and insulators", "design": {"substrate": "HfO2 Pca2_1", "film": "Ti3Ge", "fit": 1}, "method": "One abrupt interface between two stoichiometric slabs in vacuum, at 0 K, with the film strained to the substrate. Indices are on the axes of each space group's standard setting. Each crystal was relaxed beforehand in r²SCAN+rVV10 in VASP. The learned potential PET-MAD ranked its faces and endings, and with D3 chose the arrangement, and but for magnetic metals and some other magnets set the film's thinning and inner displacements and each slab's far face, which DFT holds as they are. r²SCAN+rVV10 in our DFT code (PAW, 480 eV, dipole correction) relaxed up to 6 Å on each side of the interface, and the same atoms of each slab alone, for up to three pairs of endings. The values are those of the pair with the highest work of separation less the cost of its two cuts, which is the potential's less what the bare slabs gain in DFT. Band edges are those of the unstrained bulk crystals in HSE06, plus any spin–orbit shift from r²SCAN in VASP, lined up by the atoms' potentials in each slab's middle, and followed to the interface along any field there.", "check_against_measurements": {"summary": "The barriers were compared with published measurements on 249 pairs, whatever face was measured and with a pair's two barriers related by its measured gap, and were 0.45 eV off for electrons and 0.53 for holes (root mean square), with the largest misses on wide gaps. Their differences between two substrates under one metal beat predicting none, though for electrons only narrowly without the gaps of over 5 eV, but those between two metals on one substrate didn't: they were 0.44 eV off against 0.38, though 70% of those measured at 0.2 eV or more had the right sign. The works were compared with those of 62 pairs, mostly from liquid drops on ceramics or glass and then raised by 28% (the median by which the solid metals' calculated surface energies exceed their liquids' measured surface tensions), and were 0.76 J/m² too high on average, most of all on nitrides, SiC and diamond, and their differences were worse than predicting none (1.04 against 0.54 J/m²). The dipole is unchecked. Where two metals' barriers were calculated to differ by 0.65 eV or more, the measured difference was typically a third of that, so a ranking of metals is the calculation's, and may not hold in real contacts. The 25 electron barriers that were calculated at 0.6 eV or less, with 1.5 eV or more for holes, were 0.5 eV too low on average. About a fifth of the library was added after this comparison: most of its magnets, ordered alloys and semimetals, every crystal of over 24 atoms, and those with Pr, Nd or a noble gas. Eleven electron barriers with those metals, seven of them Cr's, were then 0.77 eV off, or 0.43 without Cr on BN, which was 2.2 eV too low. Three more were stopped unfinished.", "properties": {"electron barrier": {"bar": "missed, with an error in a change of substrate of 0.63 eV, against a bar of 0.40 and 1.31 for predicting no change", "least_change_taken_as_resolved": "0.65 eV"}, "hole barrier": {"bar": "missed, with an error in a change of substrate of 0.80 eV, against a bar of 0.40 and 1.71 for predicting no change", "least_change_taken_as_resolved": "0.8 eV"}}, "failed": {"a barrier's change between two metals on one substrate": "an error of 0.44 eV, against a bar of 0.40 and 0.38 for predicting no change", "work of separation": "an error in a change of 1.04 J/m², against a bar of 0.45 and 0.54 for predicting no change"}}, "known_limit": "Against measurements of liquid metals on crystals with a gap, this method's works of separation did worse than predicting no change. They are those of ideal, clean faces, and can be many times the measured ones, above all on diamond, SiC and nitrides.", "warnings": ["Nothing tests how far the two crystals would react in time, or whether this interface could be grown. Other faces, endings or oxygen contents can give very different values."], "caution": "Some of these results are doubtful; see the notes after them.", "substrate": {"formula": "HfO2", "space_group": "Pca2_1", "lattice_lengths_A": [5.223, 5.015, 5.037], "face": "(100)", "cells_in_the_ending": 1, "outer_planes_before_relaxing": "O, O at 0.5 Å, Hf at 1.1 Å, Hf at 1.4 Å (the cut goes through a plane of O₂, and leaves it partly filled, with O)", "on_the_relaxed_bare_face": "each element's outermost atom lies at a depth of 0.0 Å for O and 0.9 Å for Hf", "hse06_gap_eV": 6.04, "r2scan_rvv10_gap_without_spin_orbit_coupling_eV": 4.95, "spin_orbit_coupling_included": true, "bare_ionisation_energy_eV": 8.8, "bare_electron_affinity_eV": 2.76}, "film": {"formula": "Ti3Ge", "space_group": "I-4", "lattice_lengths_A": [10.184, 10.184, 5.129], "face": "(100)", "cells_in_the_ending": 1, "outer_planes_before_relaxing": "Ti₂, TiGe at 0.8 Å, TiGe at 1.4 Å, Ti₂ at 2.1 Å", "on_the_relaxed_bare_face": "each element's outermost atom lies at a depth of 0.0 Å for Ti and 0.2 Å for Ge", "note": "The lattice lengths are the unstrained crystal's, and the bare levels the strained film's.", "bare_work_function_eV": 3.48}, "fit": "1 cell of Ti₃Ge(100) on 2 of HfO₂(100), with [001] along [001], in 50.5 Å² and 132 atoms; the film is strained by −1.5% and −1.8% in the plane and +1.3% along its normal", "values": {"electron_barrier_eV": 1.44, "hole_barrier_eV": 4.6, "work_of_separation_J_per_m2": 2.61, "shortest_distance_across_A": 2.01, "interface_dipole_eV": -0.72}, "standard_errors": {}, "definitions": {"electron_barrier_eV": "The substrate's conduction edge less the Fermi level.", "hole_barrier_eV": "The Fermi level less the substrate's valence edge.", "work_of_separation_J_per_m2": "The energy to part the interface into two relaxed slabs, with the film still strained.", "shortest_distance_across_A": "The shortest distance between an atom of the substrate and one of the film.", "interface_dipole_eV": "How far joining raises the film's levels against the substrate's, from where a common vacuum level puts them."}, "search": ["the learned potential PET-MAD, with D3's dispersion, relaxed 96 placings of 3 pairs of endings, and has a work of separation of 2.74 J/m² for this one", "HfO₂ ends, before relaxing and in one cell of its face, in O, O at 0.5 Å, Hf at 1.1 Å, Hf at 1.4 Å (the cut goes through a plane of O₂, and leaves it partly filled, with O)", "Ti₃Ge ends, before relaxing and in one cell of its face, in Ti₂, TiGe at 0.8 Å, TiGe at 1.4 Å, Ti₂ at 2.1 Å"], "other_endings": ["in the same DFT with Ti₃Ge ending in Ti, TiGe at 0.5 Å, Ti at 0.7 Å, TiGe at 1.5 Å, which ranks 0.21 J/m² behind: electron barrier 1.36 eV, hole barrier 4.68 eV, dipole −0.55 eV and work of separation 2.39 J/m², with a bare work function of 3.57 eV for Ti₃Ge and Ti–O nearest across (its joined cell's furthest atom, of Ge, moved 1.21 Å; less sure, for a rearranged joined cell)", "in the same DFT with Ti₃Ge ending in TiGe, Ti₂ at 0.7 Å, Ti at 1.2 Å, TiGe at 1.7 Å, which ranks 0.22 J/m² behind: electron barrier 1.53 eV, hole barrier 4.51 eV, dipole −0.38 eV and work of separation 2.30 J/m², with a bare work function of 3.91 eV for Ti₃Ge and Ti–O nearest across (its joined cell's furthest atom, of O, moved 0.98 Å)"], "bonding": "shortest distance across 2.01 Å (Ti–O, the film's atom first); contacts within 1.17 times their covalent radii and 0.7 Å of both atoms' shortest: Ti–O 15.8 per nm² at 2.01–2.36 Å, Ge–Hf 4.0 per nm² at 2.89–3.02 Å", "structure": {"cell_A": [[0.0, 5.037, 0.0], [-10.029, 0.0, 0.0], [0.0, 0.0, 48.0]], "symbols": "O O Hf Hf O O O O Hf Hf O O O O Hf Hf O O O O Hf Hf O O O O Hf Hf O O O O Hf Hf O O O O Hf Hf O O O O Hf Hf O O O O Hf Hf O O O O Hf Hf O O O O Hf Hf O O O O Hf Hf O O O O Hf Hf O O O O Hf Hf O O Ti Ti Ge Ti Ti Ge Ti Ti Ti Ti Ge Ti Ti Ge Ti Ti Ti Ti Ge Ti Ti Ge Ti Ti Ti Ti Ge Ti Ti Ge Ti Ti Ti Ti Ge Ti Ti Ge Ti Ti Ti Ti Ge Ti Ti Ge Ti Ti", "substrate_atoms": 84, "positions_from_the_learned_potential_A": [[-10.01, 3.82, 7.3], [-2.55, 1.13, 7.49], [-3.81, 2.53, 8.24], [-1.22, 4.99, 8.42], [-2.29, 3.43, 9.1], [-4.93, 1.29, 9.35], [-4.91, 3.79, 9.89], [-2.28, 0.84, 10.23], [-1.2, 2.52, 10.83], [-3.84, 5.01, 11.15], [-2.84, 3.27, 11.72], [-0.18, 1.26, 12.14], [-0.19, 3.77, 12.45], [-2.87, 0.69, 12.94], [-3.85, 2.52, 13.46], [-1.17, 0.0, 13.8], [-2.15, 3.21, 14.31], [-4.81, 1.26, 14.85], [-4.81, 3.78, 15.01], [-2.15, 0.69, 15.55], [-1.17, 2.52, 16.07], [-3.85, 0.0, 16.41], [-2.87, 3.21, 16.93], [-0.2, 1.26, 17.46], [-0.2, 3.78, 17.62], [-2.87, 0.69, 18.16], [-3.85, 2.52, 18.68], [-1.17, 0.0, 19.02], [-2.15, 3.21, 19.54], [-4.84, 1.26, 20.09], [-4.84, 3.77, 20.31], [-2.18, 0.73, 20.8], [-1.14, 2.5, 21.27], [-3.87, 0.02, 21.62], [-2.82, 3.29, 22.16], [-0.14, 1.24, 22.67], [-0.2, 3.73, 22.89], [-2.91, 0.68, 23.44], [-3.84, 2.5, 23.77], [-1.24, 4.86, 24.26], [-2.28, 3.12, 24.9], [-5.14, 2.07, 25.3], [-5.0, 3.82, 7.3], [-7.57, 1.13, 7.49], [-8.83, 2.53, 8.24], [-6.24, 4.99, 8.42], [-7.31, 3.43, 9.1], [-9.95, 1.29, 9.35], [-9.92, 3.79, 9.89], [-7.29, 0.84, 10.23], [-6.21, 2.52, 10.83], [-8.85, 5.01, 11.15], [-7.85, 3.27, 11.72], [-5.2, 1.26, 12.14], [-5.21, 3.77, 12.45], [-7.88, 0.69, 12.94], [-8.86, 2.52, 13.46], [-6.18, 0.0, 13.8], [-7.16, 3.21, 14.31], [-9.83, 1.26, 14.85], [-9.83, 3.78, 15.01], [-7.16, 0.69, 15.55], [-6.18, 2.52, 16.07], [-8.86, 0.0, 16.41], [-7.88, 3.21, 16.93], [-5.22, 1.26, 17.46], [-5.22, 3.78, 17.62], [-7.88, 0.69, 18.16], [-8.86, 2.52, 18.68], [-6.18, 0.0, 19.02], [-7.16, 3.21, 19.54], [-9.84, 1.26, 20.09], [-9.81, 3.78, 20.28], [-7.2, 0.74, 20.8], [-6.24, 2.53, 21.29], [-8.87, 5.03, 21.64], [-7.84, 3.29, 22.26], [-5.19, 1.33, 22.66], [-5.22, 3.92, 23.07], [-7.7, 0.82, 23.5], [-8.85, 2.48, 23.93], [-6.07, 0.23, 24.43], [-7.44, 3.67, 25.06], [-9.83, 0.97, 25.16], [-0.06, 3.11, 40.7], [-2.54, 4.46, 40.36], [-0.15, 0.59, 40.44], [-7.06, 1.98, 40.04], [-8.11, 4.39, 39.38], [-4.6, 3.0, 39.59], [-2.04, 1.96, 39.12], [-4.68, 0.51, 38.74], [-9.15, 2.11, 38.29], [-0.96, 4.3, 38.12], [-7.02, 0.78, 37.61], [-6.33, 3.26, 37.53], [-3.51, 3.26, 37.05], [-2.83, 0.78, 36.89], [-8.87, 4.28, 36.35], [-0.74, 2.11, 36.12], [-5.19, 0.58, 35.79], [-7.79, 1.96, 35.37], [-5.3, 3.08, 35.1], [-1.78, 4.42, 35.01], [-3.06, 1.89, 34.35], [-9.58, 0.55, 34.24], [-7.11, 4.48, 33.98], [-9.67, 3.08, 33.56], [-4.11, 4.64, 33.2], [-6.01, 1.76, 32.97], [-2.03, 3.3, 32.47], [-1.35, 0.76, 32.37], [-8.52, 0.78, 31.81], [-7.84, 3.33, 31.71], [-3.88, 1.78, 31.19], [-5.74, 4.65, 30.99], [-0.19, 3.12, 30.66], [-2.83, 4.47, 30.19], [-0.27, 0.59, 30.0], [-6.81, 1.85, 29.84], [-8.04, 4.35, 29.18], [-4.7, 3.05, 28.97], [-2.13, 1.98, 28.83], [-4.7, 0.52, 28.32], [-9.12, 2.11, 28.14], [-0.93, 4.25, 28.01], [-7.03, 0.68, 27.34], [-6.39, 3.07, 26.78], [-3.63, 3.13, 26.62], [-2.74, 0.56, 26.71], [-8.97, 4.46, 26.23], [-0.89, 2.36, 26.13]], "relaxed_positions_A": [[-10.01, 3.82, 7.3], [-2.55, 1.13, 7.49], [-3.81, 2.53, 8.24], [-1.22, 4.99, 8.42], [-2.29, 3.43, 9.1], [-4.93, 1.29, 9.35], [-4.91, 3.79, 9.89], [-2.28, 0.84, 10.23], [-1.2, 2.52, 10.83], [-3.84, 5.01, 11.15], [-2.84, 3.27, 11.72], [-0.18, 1.26, 12.14], [-0.19, 3.77, 12.45], [-2.87, 0.69, 12.94], [-3.85, 2.52, 13.46], [-1.17, 0.0, 13.8], [-2.15, 3.21, 14.31], [-4.81, 1.26, 14.85], [-4.81, 3.78, 15.01], [-2.15, 0.69, 15.55], [-1.17, 2.52, 16.07], [-3.85, 0.0, 16.41], [-2.87, 3.21, 16.93], [-0.2, 1.26, 17.46], [-0.2, 3.78, 17.62], [-2.87, 0.69, 18.16], [-3.85, 2.52, 18.68], [-1.17, 0.0, 19.02], [-2.15, 3.21, 19.54], [-4.82, 1.25, 20.05], [-4.84, 3.77, 20.27], [-2.15, 0.71, 20.78], [-1.13, 2.5, 21.29], [-3.85, -0.01, 21.61], [-2.83, 3.24, 22.11], [-0.16, 1.23, 22.66], [-0.2, 3.73, 22.88], [-2.92, 0.65, 23.4], [-3.87, 2.46, 23.76], [-1.25, 4.86, 24.29], [-2.31, 3.16, 24.84], [-5.13, 1.93, 25.27], [-5.0, 3.82, 7.3], [-7.57, 1.13, 7.49], [-8.83, 2.53, 8.24], [-6.24, 4.99, 8.42], [-7.31, 3.43, 9.1], [-9.95, 1.29, 9.35], [-9.92, 3.79, 9.89], [-7.29, 0.84, 10.23], [-6.21, 2.52, 10.83], [-8.85, 5.01, 11.15], [-7.85, 3.27, 11.72], [-5.2, 1.26, 12.14], [-5.21, 3.77, 12.45], [-7.88, 0.69, 12.94], [-8.86, 2.52, 13.46], [-6.18, 0.0, 13.8], [-7.16, 3.21, 14.31], [-9.83, 1.26, 14.85], [-9.83, 3.78, 15.01], [-7.16, 0.69, 15.55], [-6.18, 2.52, 16.07], [-8.86, 0.0, 16.41], [-7.88, 3.21, 16.93], [-5.22, 1.26, 17.46], [-5.22, 3.78, 17.62], [-7.88, 0.69, 18.16], [-8.86, 2.52, 18.68], [-6.18, 0.0, 19.02], [-7.16, 3.21, 19.54], [-9.83, 1.26, 20.06], [-9.8, 3.79, 20.26], [-7.18, 0.72, 20.78], [-6.22, 2.52, 21.31], [-8.84, 5.03, 21.68], [-7.85, 3.25, 22.22], [-5.2, 1.28, 22.62], [-5.23, 3.86, 23.01], [-7.73, 0.76, 23.46], [-8.85, 2.45, 23.93], [-6.08, 0.19, 24.44], [-7.41, 3.61, 25.01], [-9.79, 0.96, 25.19], [-0.08, 3.05, 40.67], [-2.56, 4.4, 40.33], [-0.17, 0.52, 40.41], [-7.07, 1.92, 40.02], [-8.13, 4.33, 39.35], [-4.62, 2.94, 39.57], [-2.06, 1.9, 39.09], [-4.7, 0.44, 38.71], [-9.17, 2.05, 38.26], [-0.98, 4.24, 38.09], [-7.04, 0.72, 37.58], [-6.35, 3.2, 37.5], [-3.53, 3.2, 37.02], [-2.85, 0.72, 36.86], [-8.89, 4.22, 36.33], [-0.76, 2.05, 36.09], [-5.21, 0.51, 35.76], [-7.81, 1.9, 35.35], [-5.32, 3.02, 35.08], [-1.8, 4.36, 34.98], [-3.08, 1.83, 34.32], [-9.6, 0.48, 34.21], [-7.13, 4.42, 33.95], [-9.69, 3.02, 33.54], [-4.13, 4.58, 33.17], [-6.03, 1.7, 32.94], [-2.05, 3.23, 32.44], [-1.37, 0.69, 32.34], [-8.54, 0.71, 31.79], [-7.86, 3.27, 31.69], [-3.91, 1.72, 31.16], [-5.76, 4.59, 30.95], [-0.21, 3.04, 30.62], [-2.85, 4.4, 30.17], [-0.3, 0.52, 30.0], [-6.84, 1.78, 29.79], [-8.08, 4.29, 29.12], [-4.71, 2.99, 28.94], [-2.14, 1.92, 28.81], [-4.69, 0.45, 28.29], [-9.14, 2.01, 28.13], [-0.89, 4.16, 28.02], [-7.02, 0.64, 27.28], [-6.35, 3.03, 26.74], [-3.58, 3.12, 26.61], [-2.68, 0.53, 26.7], [-8.94, 4.42, 26.16], [-0.94, 2.36, 26.08]], "largest_force_eV_per_A": 0.048}, "notes_on_the_results": {"warnings": ["HfO₂'s bare levels, and so the dipole, are those of its partly filled plane, and may be far from a real surface's. So may the line-up, where the crystals hardly bond."]}, "run_times": ["structure search with the learned potential PET-MAD and D3 (132 atoms): 601 s on 16 vCPUs (AMD EPYC).", "r²SCAN+rVV10 potentials and edges of a bulk crystal in our DFT code (12 atoms): 10 s on 16 vCPUs (Intel Xeon).", "HSE06 band edges of a bulk crystal in our DFT code (12 atoms): 11 s on 16 vCPUs (AMD EPYC).", "r²SCAN+rVV10 relaxation of a slab in our DFT code, 7 runs (48 to 132 atoms): 62 to 1,205 s each on 16 vCPUs (AMD EPYC, Intel Xeon).", "r²SCAN+rVV10 single point of a slab in our DFT code, 7 runs (48 to 132 atoms): 67 to 524 s each on 16 vCPUs (AMD EPYC, Intel Xeon)."]}